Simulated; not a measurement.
{"formula": "Ti3Rh2Si3", "space_group": "Cmcm", "property": "orbital make-up of the electronic states", "method": {"name": "r²SCAN, with Löwdin's projections of the states", "program": "our DFT code", "known_error": "In our tests on 61 crystals, our DFT code and VASP agreed within 0.05 eV on a centre and 1 point on a share nine times in ten, but another choice of orbitals often changes a share by 10 to 60% of itself, and typically moves a centre by 0.1 eV, or by 0.3 for an early metal's d and 0.7 for a metal's p."}, "notes": ["Our DFT code projects the states on free atoms' orbitals, made orthogonal by Löwdin's method, and our own script averages over energy, so counts and shares are approximate.", "A shell's centre is the mean energy of the middle 80% of its filled states, over all its element's atoms, and its marks are the means around their 10% and 90% points. Its count includes its share of the bonds, so a formally empty shell has one too.", "Energies are from the Fermi level, and states are counted down to −12 eV, or −17 for Ti 3d and Si 3p. A shell may have gaps between its marks, so its centre is a mean and needn't be a level. Weight in a distant band can pull a mark far out, and the centre too.", "Densities of states are of both spins, and are converged to about 5%, except beside narrow peaks and in dips. Those at the Fermi level are averaged over about 0.1 eV, so beside a steep edge they take in its tail.", "The rest of the states lies in shells that aren't named, such as most elements' outer s, or in no orbital, as between the atoms. Most metals' empty p shells aren't projected on, so their neighbours' counts and shares take in part of that weight."], "structure": {"cell": {"a": 3.77, "b": 10.037, "c": 12.42}, "sites": [["Ti", "4c", 0, 0.1449, 0.25], ["Ti", "8f", 0, 0.433, 0.1167], ["Rh", "8f", 0, 0.275, 0.5867], ["Si", "4c", 0, 0.8552, 0.25], ["Si", "8f", 0, 0.1008, 0.0447]], "relaxed_in": "r²SCAN", "starting_structure": "a guess, made by putting other elements into a known structure and scaling its cell"}, "values": {"filled_shells": {"Ti 3d": {"electrons_per_atom": 2.9, "centre_eV": -1.78, "lower_mark_eV": -5.3, "upper_mark_eV": -0.2}, "Rh 4d": {"electrons_per_atom": 8.4, "centre_eV": -3.49, "lower_mark_eV": -5.7, "upper_mark_eV": -1.3}, "Si 3p": {"electrons_per_atom": 3.0, "centre_eV": -3.77, "lower_mark_eV": -6.6, "upper_mark_eV": -1.1}}, "states_at_the_fermi_level_per_eV_per_atom": 0.66, "mean_states_per_eV_per_atom_in_ranges_from_the_fermi_level": {"−1.5 to 0 eV": 0.71, "−0.3 to 0 eV": 0.71, "0 to 0.3 eV": 0.62, "0 to 1.5 eV": 0.68}, "shares_at_the_fermi_level_percent": {"Ti 3d": 68, "Rh 4d": 17, "Si 3p": 9, "the rest": 6}, "states_at_the_fermi_level_per_eV_per_atom_of_its_element": {"Ti 3d": 1.19, "Rh 4d": 0.46, "Si 3p": 0.16}}, "ground_state": {"method": "r²SCAN", "program": "our DFT code", "energy_above_hull_meV_per_atom": 53, "magnetic_order": "none"}, "notes_on_the_results": {"notes": ["Within 1.5 eV of the Fermi level the density of states, per eV and atom and averaged over about 0.1 eV, is highest (1.26) at the upper end of that range. Within 1.5 eV of the Fermi level it is lowest (0.44) at +0.85 eV."]}, "run_times": {"this_property": ["Our DFT code, r²SCAN single point with density of states (16 atoms, 300 k-points, 2,166-point k-mesh for the density of states): 67 s on 16 vCPUs (AMD EPYC)."]}}